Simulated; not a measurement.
{"formula": "FrAs4O6Br", "space_group": "P6/mmm", "property": "orbital make-up of the electronic states", "method": {"name": "r²SCAN+rVV10, with Löwdin's projections of the states", "program": "our DFT code", "known_error": "In our tests on 61 crystals, our DFT code and VASP agreed within 0.05 eV on a centre and 1 point on a share nine times in ten, but another choice of orbitals often changes a share by 10 to 60% of itself, and typically moves a centre by 0.1 eV, or by 0.3 for an early metal's d and 0.7 for a metal's p."}, "notes": ["Our DFT code projects the states on free atoms' orbitals, made orthogonal by Löwdin's method, and our own script averages over energy, so counts and shares are approximate.", "A shell's centre is the mean energy of the middle 80% of its filled states, over all its element's atoms, and its marks are the means around their 10% and 90% points. Its count includes its share of the bonds, so a formally empty shell has one too.", "What a shell has below the lowest energy that is counted, as in the 2s bands of N, O and F, is left out, so its count can be short.", "Energies are from the valence-band top, and states are counted down to −12 eV, or −17 for As 4s. A shell may have gaps between its marks, so its centre is a mean and needn't be a level. Weight in a distant band can pull a mark far out, and the centre too.", "The shares of the highest filled and the lowest empty state are means over any states that are degenerate with them. Those within 0.3 eV can differ, since a flatter band nearby can outweigh that state.", "The rest of the states lies in shells that aren't named, such as most elements' outer s, or in no orbital, as between the atoms. Most metals' empty p shells aren't projected on, so their neighbours' counts and shares take in part of that weight.", "These states are calculated without spin–orbit coupling, which would split Br 4p.", "The remaining notes are on the crystal's structure and ground state.", "Nearly all the compounds of Fr from which the hull is built are copies of like elements' compounds, so a missing competing phase is likelier than usual.", "The gap in r²SCAN+rVV10 is typically 20 to 30% too narrow, by our tests."], "values": {"filled_shells": {"As 4s": {"electrons_per_atom": 1.4, "centre_eV": -7.4, "lower_mark_eV": -11.5, "upper_mark_eV": -0.8}, "As 4p": {"electrons_per_atom": 1.7, "centre_eV": -4.42, "lower_mark_eV": -6.8, "upper_mark_eV": -1.1}, "O 2p": {"electrons_per_atom": 4.9, "centre_eV": -3.88, "lower_mark_eV": -7.9, "upper_mark_eV": -1.5}, "Br 4p": {"electrons_per_atom": 5.6, "centre_eV": -1.15, "lower_mark_eV": -2.3, "upper_mark_eV": -0.3}}, "shares_within_0.3_eV_of_the_valence_band_top_percent": {"Br 4p": 59, "O 2p": 18, "As 4s": 12, "As 4p": 9, "the rest": 2}, "shares_within_0.3_eV_of_the_conduction_band_bottom_percent": {"As 4p": 55, "O 2p": 18, "As 4s": 5, "the rest": 21}, "shares_of_the_highest_filled_state_percent": {"Br 4p": 59, "O 2p": 18, "As 4s": 13, "As 4p": 8, "the rest": 2}, "shares_of_the_lowest_empty_state_percent": {"As 4p": 52, "As 4s": 14, "O 2p": 3, "the rest": 31}}, "structure": {"cell": {"a": 5.276, "c": 9.683}, "sites": [["Fr", "1a", 0, 0, 0], ["As", "4h", "1/3", "2/3", 0.3097], ["O", "6i", 0.5, 0, 0.2093], ["Br", "1b", 0, 0, 0.5]], "relaxed_in": "r²SCAN+rVV10", "starting_structure": "a guess, made by putting other elements into another crystal's structure, with its cell estimated from like compounds, by learned potentials and a fit to DFT's volumes"}, "ground_state": {"method": "r²SCAN+rVV10", "program": "our DFT code", "energy_above_hull_meV_per_atom": 0, "magnetic_order": "none"}, "run_times": {"this_property": ["Our DFT code, r²SCAN+rVV10 single point with density of states (12 atoms, 108 k-points, 864-point k-mesh for the density of states): 9 s on 16 vCPUs (AMD EPYC)."]}}